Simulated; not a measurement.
{"material": "amorphous As₂₇S₃₉.₄Se₃₃.₆", "family": "chalcogenide glasses", "design": {"Ge": 0, "As": 27, "Sb": 0, "Si": 0, "Ga": 0, "chalcogens": {"S": 54, "Se": 46}}, "nominal_atomic_percent": {"As": 27, "S": 39.42, "Se": 33.58}, "method": "One small cell of this glass, which a learned potential quenched from the melt. r²SCAN-D3 in the DFT code relaxed the atoms without spin, in a cell whose volume the potential had set, and HSE06 was run on the result. A gap lies between a cell's highest filled and lowest empty levels at Γ. The gap without tail states leaves about four orbitals per hundred atoms out of each band. The formation energy is from the elements' crystals, with no correction. The quench is many orders of magnitude faster than any real melt's, and the glass has no hydrogen or pores, so a deposited film may be denser or lighter. This composition may crystallise or unmix when it is really melted. In tests r²SCAN-D3 lowered the potential's resting cells by 20 to 75 meV/atom, so the potential's structures are approximate.", "check_against_measurements": "None of these values has been checked against measurements.", "atoms_in_the_cell": {"As": 22, "S": 32, "Se": 27}, "shows_crystalline_order": false, "formation_energy_ev_per_atom": 0.01, "r2scan_gap_ev": 0.301, "r2scan_gap_without_tail_states_ev": 1.646, "hse06_gap_ev": 0.763, "hse06_gap_without_tail_states_ev": 2.246, "relaxation": {"converged": true, "steps": 39, "energy_change_ev": -3.394, "largest_force_left_ev_per_angstrom": 0.038}, "structure_from_the_learned_potential": {"cubic_cell_side_angstrom": 13.283, "positions_angstrom": {"As": [[11.218, 11.434, 7.543], [10.893, 7.128, 1.351], [7.486, 8.031, 9.534], [11.257, 0.281, 12.721], [5.746, 0.709, 11.66], [12.494, 8.266, 4.248], [7.111, 6.41, 1.55], [0.609, 3.52, 6.233], [2.479, 10.012, 0.29], [10.008, 10.304, 10.638], [3.701, 4.081, 10.809], [9.672, 2.9, 8.968], [8.654, 11.448, 0.424], [6.847, 9.55, 2.795], [0.989, 6.64, 0.005], [0.472, 0.979, 1.295], [3.365, 2.714, 0.56], [0.559, 10.227, 9.347], [3.631, 12.373, 3.372], [11.517, 2.668, 4.308], [5.29, 1.031, 5.367], [1.806, 8.434, 6.542]], "S": [[11.517, 1.362, 1.446], [5.866, 12.194, 1.85], [0.645, 1.779, 7.728], [0.069, 7.273, 7.5], [11.178, 3.226, 11.585], [8.476, 1.098, 9.662], [4.009, 1.904, 7.069], [11.644, 3.778, 6.301], [4.959, 11.925, 0.124], [3.8, 8.307, 1.07], [3.253, 9.592, 11.47], [8.07, 11.09, 11.524], [1.365, 10.54, 7.267], [8.047, 11.067, 4.065], [8.336, 9.295, 1.102], [1.79, 6.481, 3.309], [9.288, 10.769, 8.536], [1.156, 3.134, 0.77], [12.347, 5.584, 0.58], [9.426, 9.944, 5.052], [6.419, 2.311, 13.092], [1.388, 11.964, 4.284], [11.071, 6.651, 3.567], [12.478, 12.055, 9.339], [0.479, 2.432, 4.246], [0.23, 0.221, 12.446], [7.916, 1.443, 2.886], [6.174, 4.428, 2.322], [4.661, 12.141, 5.364], [11.666, 2.192, 9.869], [10.454, 0.276, 7.003], [9.453, 4.109, 10.878]], "Se": [[6.663, 5.908, 10.381], [3.061, 4.797, 4.01], [3.764, 1.486, 3.539], [0.76, 6.455, 10.875], [1.305, 4.19, 10.52], [7.494, 7.389, 3.713], [9.613, 7.909, 10.647], [3.409, 1.662, 11.523], [11.613, 8.181, 6.518], [11.273, 10.284, 3.7], [4.011, 4.9, 13.035], [11.086, 0.314, 4.899], [9.209, 5.505, 0.785], [8.346, 1.655, 0.688], [7.691, 3.559, 3.611], [4.597, 5.723, 5.539], [6.449, 1.977, 9.637], [3.368, 7.791, 8.274], [8.012, 6.963, 7.417], [0.278, 8.933, 0.114], [11.068, 11.289, 0.284], [7.245, 4.929, 8.326], [0.326, 11.371, 2.532], [2.284, 0.528, 7.003], [3.418, 5.563, 7.561], [3.154, 8.262, 3.193], [2.419, 11.345, 10.457]]}}, "structure_relaxed_by_dft": {"cubic_cell_side_angstrom": 13.283, "positions_angstrom": {"As": [[11.47, 11.772, 7.41], [10.68, 7.174, 1.41], [8.566, 8.007, 9.179], [11.265, 0.369, 12.871], [6.092, 0.972, 11.51], [12.078, 8.507, 4.352], [6.782, 6.461, 1.633], [0.856, 3.124, 5.76], [2.228, 9.818, 0.056], [10.097, 10.81, 10.547], [3.995, 4.446, 10.72], [10.014, 2.915, 9.431], [8.171, 11.452, 0.131], [6.534, 9.764, 2.74], [0.777, 6.381, 0.097], [0.767, 0.535, 1.204], [3.666, 2.381, 0.299], [0.721, 10.091, 9.264], [2.975, 12.925, 3.523], [11.294, 2.625, 4.408], [5.339, 0.905, 5.408], [1.825, 8.174, 6.481]], "S": [[11.904, 1.289, 1.567], [4.193, 12.298, 1.693], [1.088, 2.006, 7.781], [0.017, 6.999, 7.307], [11.937, 3.308, 11.809], [9.081, 0.967, 10.278], [4.471, 1.185, 7.507], [12.033, 3.929, 6.112], [3.239, 13.064, 0.089], [3.574, 8.309, 1.101], [3.343, 9.38, 11.401], [7.919, 10.896, 11.208], [1.454, 10.269, 7.125], [7.577, 11.074, 4.345], [8.1, 9.41, 1.136], [1.464, 6.8, 3.396], [9.512, 11.025, 8.361], [1.503, 2.705, 0.647], [12.084, 5.462, 0.838], [9.078, 10.062, 5.209], [6.952, 2.839, 12.46], [1.262, 11.546, 4.176], [10.633, 6.922, 3.682], [12.826, 12.046, 9.228], [13.272, 1.518, 4.397], [0.133, 13.021, 12.469], [7.606, 1.538, 2.377], [5.988, 4.504, 2.558], [4.442, 12.098, 4.966], [12.117, 2.198, 10.061], [11.141, 0.758, 7.365], [10.185, 4.303, 11.197]], "Se": [[7.088, 6.546, 10.461], [2.671, 4.978, 3.419], [3.656, 1.984, 4.096], [0.825, 6.374, 10.962], [1.598, 4.293, 10.257], [6.979, 7.639, 3.73], [10.501, 8.392, 10.583], [3.835, 1.93, 11.074], [11.589, 8.266, 6.767], [10.954, 10.586, 3.987], [3.975, 4.935, 12.995], [9.869, 1.002, 5.587], [8.935, 5.557, 1.052], [8.556, 1.98, 0.439], [7.567, 3.391, 3.602], [4.263, 5.194, 5.183], [7.093, 0.99, 9.319], [3.427, 7.319, 8.081], [9.285, 6.103, 7.846], [0.072, 8.664, 13.136], [10.535, 11.461, 0.468], [7.719, 4.716, 9.076], [0.175, 11.145, 2.385], [2.422, 0.342, 7.403], [3.184, 5.12, 7.276], [2.892, 8.47, 3.178], [2.645, 11.145, 10.292]]}}, "run_times": ["a learned potential's quench at 0.5 K/ps in LAMMPS, 4 melts to a run, 4 runs (399 to 401 atoms): 7,121 to 7,995 s each on 4 vCPUs (AMD EPYC).", "a learned potential's quench of 6 small cells in LAMMPS (81 atoms): 331 s on 4 vCPUs (AMD EPYC).", "r²SCAN-D3 relaxation, 6 runs (81 to 82 atoms): 216 to 440 s each on 16 vCPUs (AMD EPYC, Intel Xeon).", "r²SCAN-D3 single point, 6 runs (81 to 82 atoms): 10 to 18 s each on 16 vCPUs (AMD EPYC).", "HSE06 single point, 6 runs (81 to 82 atoms): 22 to 48 s each on 16 vCPUs (AMD EPYC, Intel Xeon)."]}